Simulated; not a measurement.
{"series": "Core-level shifts of the host's atoms around a guest on a site of Ge next to P on a site of Ge in germanium", "what_changes": "the guest and the charge, and with them at times the shape or the kind of site", "about": "These values are gathered from the members' own records, and the series may have further members that aren't given here. A pair of members is compared in the methods that have both. The methods disagree on it if two put it in opposite orders, each by more than any stated margin, and it's otherwise too close to tell if one is within that margin. Signs are counted likewise. A percentage is null where the mean size is within the margin. Agreement between methods doesn't show that they're right.", "quantities": [{"quantity": "the Ge 2p shift of the defect's own Ge, or else of the one whose bonds it changes most, or if our count of bonds finds none, of the one within 5.5 Å that has the largest initial-state shift, against its own site in the perfect crystal (or, if it's on none, the mean of the sites), in eV", "methods_and_checks": ["Each is a ΔSCF shift in VASP, with a whole core hole, on r²SCAN's structure in a cell of 216 sites, and is positive for a higher binding energy. A small v is a vacancy. This method missed its lab check: r²SCAN's shifts of hosts' atoms were a mean 56% off those measured for the same bonds at surfaces, at interfaces and in films, mostly too large at charged defects and too small at neutral ones, and its shifts of guests were 89% off. That of Si–H in silicon had the wrong sign, and no metal's line was checked. With one k-point, atoms that should be alike beside a deep defect in silicon can differ in their places and shifts, and the most shifted of them is the one given. This host's narrow gap probably gives it the same error."], "members": [{"member": "Al_Ge–P_Ge(0)", "note": "The Ge is on or near a site of its own, 2.5 Å from the nearest part of the defect, and has 3 Ge at 2.44 to 2.45 Å and 1 Al at 2.45 Å.", "r²SCAN": -0.38, "HSE06": -0.38, "PBEsol": -0.34}, {"member": "As_Ge–P_Ge(0)", "note": "The Ge is on or near a site of its own, 2.3 Å from the nearest part of the defect, and has 1 P at 2.33 Å and 3 Ge at 2.44 to 2.46 Å.", "r²SCAN": 0.13, "HSE06": 0.14, "PBEsol": 0.12}, {"member": "B_Ge–P_Ge(0)", "note": "The Ge is on or near a site of its own, 2.4 Å from the nearest part of the defect, and has 1 P at 2.45 Å and 3 Ge at 2.46 to 2.49 Å.", "r²SCAN": 0.36, "HSE06": 0.38, "PBEsol": 0.32}, {"member": "Bi_Ge–P_Ge(0)", "note": "The Ge is on or near a site of its own, 2.4 Å from the nearest part of the defect, and has 1 P at 2.36 Å and 3 Ge at 2.45 to 2.47 Å.", "r²SCAN": 0.12, "HSE06": 0.14, "PBEsol": 0.11}, {"member": "C_Ge–P_Ge(-1)", "note": "The Ge is on or near a site of its own, 1.9 Å from the nearest part of the defect, and has 1 C at 1.94 Å and 3 Ge at 2.45 to 2.51 Å.", "r²SCAN": -0.15, "HSE06": -0.16, "PBEsol": -0.11}, {"member": "Ga_Ge–P_Ge(0)", "note": "The Ge is on or near a site of its own, 2.4 Å from the nearest part of the defect, and has 1 P at 2.40 Å and 3 Ge at 2.46 to 2.47 Å.", "r²SCAN": 0.38, "HSE06": 0.39, "PBEsol": 0.33}, {"member": "In_Ge–P_Ge(0)", "note": "The Ge is on or near a site of its own, 2.4 Å from the nearest part of the defect, and has 1 P at 2.39 Å and 3 Ge at 2.45 to 2.47 Å.", "r²SCAN": 0.38, "HSE06": 0.39, "PBEsol": 0.33}, {"member": "N_Ge–P_Ge(0)", "note": "The Ge is on or near a site of its own, 1.9 Å from the nearest part of the defect, and has 1 N at 1.94 Å and 3 Ge at 2.45 to 2.53 Å.", "r²SCAN": 0.44, "HSE06": 0.47, "PBEsol": 0.38}, {"member": "P_Ge–P_Ge(0)", "note": "The Ge is on or near a site of its own, 2.3 Å from the nearest part of the defect, and has 1 P at 2.33 Å and 3 Ge at 2.42 to 2.47 Å.", "r²SCAN": 0.17, "HSE06": 0.16, "PBEsol": 0.17}], "agreement": {"margin": 0.1, "all methods": {"on_each_member's_sign": {"agree": 9, "disagree": 0}, "on_each_pair's_order": {"agree": 27, "disagree": 0, "too_close_to_tell": 9}}, "HSE06 against r²SCAN": {"on_each_member's_sign": {"agree": 9, "disagree": 0}, "on_each_pair's_order": {"agree": 27, "disagree": 0, "too_close_to_tell": 9}, "mean_difference": 0.00889, "mean_absolute_difference_as_percent_of_the_mean_size": 4.8, "mean_absolute_difference_in_changes_between_members_as_percent_of_their_mean_size": 5.2}, "PBEsol against r²SCAN": {"on_each_member's_sign": {"agree": 9, "disagree": 0}, "on_each_pair's_order": {"agree": 27, "disagree": 0, "too_close_to_tell": 9}, "mean_difference": -0.0156, "mean_absolute_difference_as_percent_of_the_mean_size": 12.0, "mean_absolute_difference_in_changes_between_members_as_percent_of_their_mean_size": 14.2}}}]}